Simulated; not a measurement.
{"material": "P4₁32 Mo₃Al₂C(110) on Fd-3m Lu₂Ti₂O₇(110)", "family": "metals on semiconductors and insulators", "design": {"substrate": "Lu2Ti2O7", "film": "Mo3Al2C", "fit": 1}, "method": "One abrupt interface between two stoichiometric slabs in vacuum, at 0 K, with the film strained to the substrate. Indices are on the axes of each space group's standard setting. Each crystal was relaxed beforehand in r²SCAN+rVV10 in VASP. The learned potential PET-MAD ranked its faces and endings, and with D3 chose the arrangement, and but for magnetic metals and some other magnets set the film's thinning and inner displacements and each slab's far face, which DFT holds as they are. r²SCAN+rVV10 in our DFT code (PAW, 480 eV, dipole correction) relaxed up to 6 Å on each side of the interface, and the same atoms of each slab alone, for up to three pairs of endings. The values are those of the pair with the highest work of separation less the cost of its two cuts, which is the potential's less what the bare slabs gain in DFT. Band edges are those of the unstrained bulk crystals in HSE06, plus any spin–orbit shift from r²SCAN in VASP, lined up by the atoms' potentials in each slab's middle, and followed to the interface along any field there.", "check_against_measurements": {"summary": "The barriers were compared with published measurements on 249 pairs, whatever face was measured and with a pair's two barriers related by its measured gap, and were 0.45 eV off for electrons and 0.53 for holes (root mean square), with the largest misses on wide gaps. Their differences between two substrates under one metal beat predicting none, though for electrons only narrowly without the gaps of over 5 eV, but those between two metals on one substrate didn't: they were 0.44 eV off against 0.38, though 70% of those measured at 0.2 eV or more had the right sign. The works were compared with those of 62 pairs, mostly from liquid drops on ceramics or glass and then raised by 28% (the median by which the solid metals' calculated surface energies exceed their liquids' measured surface tensions), and were 0.76 J/m² too high on average, most of all on nitrides, SiC and diamond, and their differences were worse than predicting none (1.04 against 0.54 J/m²). The dipole is unchecked. Where two metals' barriers were calculated to differ by 0.65 eV or more, the measured difference was typically a third of that, so a ranking of metals is the calculation's, and may not hold in real contacts. The 25 electron barriers that were calculated at 0.6 eV or less, with 1.5 eV or more for holes, were 0.5 eV too low on average. About a fifth of the library was added after this comparison: most of its magnets, ordered alloys and semimetals, every crystal of over 24 atoms, and those with Pr, Nd or a noble gas. Eleven electron barriers with those metals, seven of them Cr's, were then 0.77 eV off, or 0.43 without Cr on BN, which was 2.2 eV too low. Three more were stopped unfinished.", "properties": {"electron barrier": {"bar": "missed, with an error in a change of substrate of 0.63 eV, against a bar of 0.40 and 1.31 for predicting no change", "least_change_taken_as_resolved": "0.65 eV"}, "hole barrier": {"bar": "missed, with an error in a change of substrate of 0.80 eV, against a bar of 0.40 and 1.71 for predicting no change", "least_change_taken_as_resolved": "0.8 eV"}}, "failed": {"a barrier's change between two metals on one substrate": "an error of 0.44 eV, against a bar of 0.40 and 0.38 for predicting no change", "work of separation": "an error in a change of 1.04 J/m², against a bar of 0.45 and 0.54 for predicting no change"}}, "known_limit": "Against measurements of liquid metals on crystals with a gap, this method's works of separation did worse than predicting no change. They are those of ideal, clean faces, and can be many times the measured ones, above all on diamond, SiC and nitrides. Where our DFT code holds a lanthanide's 4f shell in the core, it uses pslibrary's PAW files with an added f projector. That projector was set by agreement with VASP, so a repeat in VASP isn't wholly independent.", "warnings": ["The 4f electrons of Lu are held in the core, as for a trivalent atom, by pslibrary's PAW files with an added f projector that was set by agreement with VASP.", "Nothing tests how far the two crystals would react in time, or whether this interface could be grown. Other faces, endings or oxygen contents can give very different values."], "caution": "Some of these results are doubtful; see the notes after them.", "substrate": {"formula": "Lu2Ti2O7", "space_group": "Fd-3m", "lattice_lengths_A": [9.937, 9.937, 9.937], "face": "(110)", "cells_in_the_ending": 1, "outer_planes_before_relaxing": "LuTiO₂, O₂ at 0.6 Å, Lu₂Ti₂O₆ at 2.0 Å (the cut goes through a plane of Lu₂Ti₂O₄, and leaves it partly filled, with LuTiO₂)", "on_the_relaxed_bare_face": "each element's outermost atom lies at a depth of 0.0 Å for O, 0.3 Å for Ti and 0.3 Å for Lu", "hse06_gap_eV": 4.27, "r2scan_rvv10_gap_without_spin_orbit_coupling_eV": 3.05, "spin_orbit_coupling_included": true, "bare_ionisation_energy_eV": 7.09, "bare_electron_affinity_eV": 2.82}, "film": {"formula": "Mo3Al2C", "space_group": "P4_132", "lattice_lengths_A": [6.846, 6.846, 6.846], "face": "(110)", "cells_in_the_ending": 1, "outer_planes_before_relaxing": "Mo₂Al₂, Mo₂Al₂ at 1.0 Å, Al₂C at 1.8 Å, Mo₂ at 2.1 Å", "on_the_relaxed_bare_face": "each element's outermost atom lies at a depth of 0.0 Å for Al, 0.7 Å for Mo and 2.5 Å for C", "note": "The lattice lengths are the unstrained crystal's, and the bare levels the strained film's.", "bare_work_function_eV": 4.37}, "fit": "1 cell of Mo₃Al₂C(110) on 1 of Lu₂Ti₂O₇(110), with [001] along [1-10], in 69.8 Å² and 204 atoms; the film is strained by +2.6% and +2.6% in the plane and −1.8% along its normal", "values": {"electron_barrier_eV": 0.52, "hole_barrier_eV": 3.76, "work_of_separation_J_per_m2": 1.7, "shortest_distance_across_A": 1.79, "interface_dipole_eV": 1.03}, "standard_errors": {"electron_barrier_eV": 0.2, "hole_barrier_eV": 0.2, "interface_dipole_eV": 0.2}, "definitions": {"electron_barrier_eV": "The substrate's conduction edge less the Fermi level.", "hole_barrier_eV": "The Fermi level less the substrate's valence edge.", "work_of_separation_J_per_m2": "The energy to part the interface into two relaxed slabs, with the film still strained.", "shortest_distance_across_A": "The shortest distance between an atom of the substrate and one of the film.", "interface_dipole_eV": "How far joining raises the film's levels against the substrate's, from where a common vacuum level puts them.", "standard_errors": "Rough allowances for tied endings, a field in a slab, charge in r²SCAN's bands or a semimetal's gap on the k-mesh. They aren't statistical, and leave out the method's own error."}, "search": ["the learned potential PET-MAD, with D3's dispersion, relaxed 30 placings of 3 pairs of endings, and has a work of separation of 1.95 J/m² for this one", "Lu₂Ti₂O₇ ends, before relaxing and in one cell of its face, in LuTiO₂, O₂ at 0.6 Å, Lu₂Ti₂O₆ at 2.0 Å (the cut goes through a plane of Lu₂Ti₂O₄, and leaves it partly filled, with LuTiO₂)", "Mo₃Al₂C ends, before relaxing and in one cell of its face, in Mo₂Al₂, Mo₂Al₂ at 1.0 Å, Al₂C at 1.8 Å, Mo₂ at 2.1 Å", "Mo₃Al₂C is chiral, and the search may have laid it in either hand"], "other_endings": ["in the same DFT with Mo₃Al₂C ending in Mo₂Al₂, Al₂C at 0.8 Å, Mo₂ at 1.2 Å, Mo at 1.6 Å, which ranks 0.20 J/m² behind: electron barrier 0.53 eV, hole barrier 3.74 eV, dipole +1.04 eV and work of separation 1.32 J/m², with a bare work function of 4.40 eV for Mo₃Al₂C and Al–O nearest across (its joined cell's furthest atom, of O, moved 0.79 Å; less sure, for charge in r²SCAN's own bands)", "in the same DFT with Mo₃Al₂C ending in Al₂C, Mo₂ at 0.4 Å, Mo at 0.7 Å, Mo₂C₂ at 1.2 Å, which ranks 0.35 J/m² behind: electron barrier 0.55 eV, hole barrier 3.72 eV, dipole +1.09 eV and work of separation 1.39 J/m², with a bare work function of 4.45 eV for Mo₃Al₂C and Al–O nearest across (its joined cell's furthest atom, of O, moved 1.40 Å; less sure, for charge in r²SCAN's own bands and a rearranged joined cell)"], "bonding": "shortest distance across 1.79 Å (Al–O, the film's atom first); contacts within 1.17 times their covalent radii and 0.7 Å of both atoms' shortest: Al–O 2.9 per nm² at 1.79–1.98 Å, Mo–O 4.3 per nm² at 1.98–2.26 Å, Mo–Ti 2.9 per nm² at 2.88–3.10 Å, Al–Lu 1.4 per nm² at 3.05 Å", "structure": {"cell_A": [[7.027, 0.0, 0.0], [0.0, 9.937, 0.0], [0.0, 0.0, 50.4]], "symbols": "O O Lu Ti O O Lu Lu Ti Ti O O O O O O O O O O Lu Lu Ti Ti O O O O Lu Lu Ti Ti O O O O O O O O O O Lu Lu Ti Ti O O O O Lu Lu Ti Ti O O O O O O O O O O Lu Lu Ti Ti O O O O Lu Lu Ti Ti O O O O O O O O O O Lu Lu Ti Ti O O O O Lu Lu Ti Ti O O O O O O O O O O Lu Lu Ti Ti O O O O Lu Lu Ti Ti O O O O O O O O Lu Ti O O Al Al C Mo Mo Mo Mo Mo C C Mo Mo Mo Al Al C Al Al Mo Mo Mo Mo Al Al Al Al C Mo Mo Mo Mo Mo C C Mo Mo Mo Al Al C Al Al Mo Mo Mo Mo Al Al Al Al C Mo Mo Mo Mo Mo C C Mo Mo Mo Al Al C Al Al Mo Mo Mo Mo Al Al", "substrate_atoms": 132, "positions_from_the_learned_potential_A": [[1.92, 7.41, 7.19], [5.1, 7.41, 7.18], [7.02, 8.84, 7.51], [3.51, 8.39, 7.48], [4.9, 9.9, 7.66], [2.13, 9.89, 7.65], [5.26, 6.29, 9.16], [1.76, 6.29, 9.16], [5.19, 1.1, 9.1], [1.84, 1.09, 9.1], [7.02, 7.7, 9.22], [3.51, 5.11, 9.12], [3.51, 1.99, 8.99], [0.0, 0.98, 8.62], [3.51, 7.9, 9.2], [7.02, 4.83, 9.0], [5.1, 9.93, 10.55], [5.56, 2.56, 10.43], [1.47, 2.56, 10.43], [1.92, 9.93, 10.55], [3.51, 3.63, 10.59], [0.0, 8.56, 11.13], [3.51, 8.68, 11.03], [7.03, 3.84, 10.56], [2.08, 7.5, 11.26], [1.42, 5.02, 11.19], [5.6, 5.02, 11.19], [4.95, 7.5, 11.26], [1.7, 1.4, 12.63], [5.33, 1.4, 12.63], [1.77, 6.14, 12.68], [5.27, 6.14, 12.68], [3.51, 2.57, 12.58], [7.02, 0.06, 12.7], [0.0, 7.04, 12.7], [3.51, 5.46, 12.7], [7.03, 2.93, 12.62], [3.51, 9.61, 12.61], [1.47, 4.97, 14.13], [2.05, 7.45, 14.13], [4.98, 7.45, 14.13], [5.56, 4.97, 14.13], [0.0, 8.69, 14.42], [3.51, 3.73, 14.42], [0.0, 3.73, 14.42], [3.51, 8.69, 14.42], [5.56, 2.48, 14.71], [4.98, 0.0, 14.71], [2.05, 0.0, 14.71], [1.47, 2.48, 14.71], [5.27, 6.21, 16.18], [1.76, 6.21, 16.18], [5.27, 1.24, 16.18], [1.76, 1.24, 16.18], [0.0, 7.45, 16.18], [3.51, 4.97, 16.18], [3.51, 2.08, 16.18], [0.0, 0.41, 16.18], [3.51, 7.86, 16.18], [0.0, 4.56, 16.18], [4.98, 0.0, 17.65], [5.56, 2.48, 17.65], [1.47, 2.48, 17.65], [2.05, 0.0, 17.65], [3.51, 3.73, 17.94], [0.0, 8.69, 17.94], [3.51, 8.69, 17.94], [0.0, 3.73, 17.94], [2.05, 7.45, 18.23], [1.47, 4.97, 18.23], [5.56, 4.97, 18.23], [4.98, 7.45, 18.23], [1.76, 1.24, 19.69], [5.27, 1.24, 19.69], [1.76, 6.21, 19.69], [5.27, 6.21, 19.69], [3.51, 2.48, 19.69], [0.0, 0.0, 19.69], [0.0, 7.04, 19.69], [3.51, 5.38, 19.69], [0.0, 2.89, 19.69], [3.51, 9.53, 19.69], [1.47, 4.97, 21.16], [2.05, 7.45, 21.16], [4.98, 7.45, 21.16], [5.56, 4.97, 21.16], [0.0, 8.69, 21.45], [3.51, 3.73, 21.45], [0.0, 3.73, 21.45], [3.51, 8.69, 21.45], [5.56, 2.48, 21.74], [4.98, 0.0, 21.74], [2.05, 0.0, 21.74], [1.47, 2.48, 21.74], [5.23, 6.3, 23.14], [1.78, 6.3, 23.13], [5.29, 1.2, 23.15], [1.75, 1.19, 23.16], [7.01, 7.5, 23.27], [3.5, 5.0, 23.18], [3.52, 2.06, 23.19], [0.0, 0.46, 23.2], [3.52, 7.89, 23.26], [7.03, 4.62, 23.31], [4.99, 9.94, 24.67], [5.6, 2.5, 24.61], [1.45, 2.5, 24.68], [2.11, 0.03, 24.64], [3.53, 3.58, 24.77], [6.97, 8.64, 25.17], [3.54, 8.82, 25.2], [7.02, 3.67, 24.98], [1.99, 7.54, 25.39], [1.63, 4.93, 25.4], [5.39, 4.92, 25.39], [4.96, 7.49, 25.47], [1.81, 1.27, 26.6], [5.3, 1.3, 26.62], [1.68, 6.22, 26.64], [5.31, 6.09, 26.74], [3.63, 2.73, 26.68], [0.04, 0.11, 26.73], [6.98, 6.94, 26.89], [3.48, 6.01, 27.26], [6.91, 2.98, 26.78], [3.52, 9.77, 26.8], [1.27, 5.0, 28.25], [5.52, 4.78, 28.38], [3.35, 4.09, 28.33], [6.99, 3.41, 28.69], [5.63, 1.84, 28.85], [1.76, 2.49, 28.46], [6.51, 8.01, 43.22], [2.3, 4.01, 43.22], [4.4, 1.05, 43.0], [3.93, 8.9, 42.57], [4.88, 3.14, 42.57], [4.43, 6.02, 42.36], [6.13, 0.53, 42.04], [2.68, 1.57, 42.04], [2.59, 7.32, 42.17], [6.22, 4.71, 42.17], [0.88, 6.02, 41.73], [0.32, 3.13, 41.26], [1.46, 8.9, 41.26], [3.05, 4.09, 40.82], [5.76, 7.95, 40.82], [0.89, 1.05, 41.02], [4.8, 2.29, 40.16], [4.01, 9.75, 40.16], [5.61, 5.19, 40.08], [3.2, 6.84, 40.08], [2.11, 1.82, 39.36], [6.71, 0.27, 39.37], [1.27, 4.8, 39.18], [0.52, 7.24, 39.18], [6.61, 2.98, 38.53], [2.21, 9.05, 38.53], [4.41, 6.02, 38.5], [3.86, 3.92, 38.15], [4.95, 8.11, 38.14], [4.41, 1.04, 37.79], [6.17, 5.51, 37.34], [2.65, 6.51, 37.34], [2.65, 2.28, 37.34], [6.17, 9.74, 37.34], [0.89, 1.05, 36.9], [0.35, 8.11, 36.53], [1.45, 3.92, 36.54], [3.07, 9.06, 36.14], [5.74, 2.96, 36.14], [0.9, 6.01, 36.18], [4.81, 7.25, 35.51], [4.01, 4.77, 35.51], [5.62, 0.19, 35.32], [3.19, 1.88, 35.32], [2.11, 6.83, 34.62], [6.71, 5.18, 34.62], [1.26, 9.72, 34.46], [0.49, 2.28, 34.42], [6.49, 7.97, 33.67], [2.25, 4.06, 33.78], [4.4, 1.04, 33.8], [3.83, 8.86, 33.45], [4.97, 3.14, 33.38], [4.48, 6.0, 33.07], [5.98, 0.56, 32.46], [2.74, 1.53, 32.62], [2.68, 7.19, 32.61], [6.16, 4.74, 32.57], [0.84, 5.99, 32.26], [0.34, 3.11, 31.82], [1.45, 8.87, 32.02], [2.95, 4.14, 31.3], [6.1, 7.81, 30.91], [0.85, 0.99, 31.75], [4.82, 2.3, 30.54], [3.97, 9.56, 30.69], [5.5, 5.06, 30.61], [3.4, 6.91, 30.76], [2.02, 1.41, 30.09], [6.75, 0.45, 30.02], [1.03, 6.02, 29.71], [1.71, 8.66, 29.4]], "relaxed_positions_A": [[1.92, 7.41, 7.19], [5.1, 7.41, 7.18], [7.02, 8.84, 7.51], [3.51, 8.39, 7.48], [4.9, 9.9, 7.66], [2.13, 9.89, 7.65], [5.26, 6.29, 9.16], [1.76, 6.29, 9.16], [5.19, 1.1, 9.1], [1.84, 1.09, 9.1], [7.02, 7.7, 9.22], [3.51, 5.11, 9.12], [3.51, 1.99, 8.99], [0.0, 0.98, 8.62], [3.51, 7.9, 9.2], [7.02, 4.83, 9.0], [5.1, 9.93, 10.55], [5.56, 2.56, 10.43], [1.47, 2.56, 10.43], [1.92, 9.93, 10.55], [3.51, 3.63, 10.59], [0.0, 8.56, 11.13], [3.51, 8.68, 11.03], [7.03, 3.84, 10.56], [2.08, 7.5, 11.26], [1.42, 5.02, 11.19], [5.6, 5.02, 11.19], [4.95, 7.5, 11.26], [1.7, 1.4, 12.63], [5.33, 1.4, 12.63], [1.77, 6.14, 12.68], [5.27, 6.14, 12.68], [3.51, 2.57, 12.58], [7.02, 0.06, 12.7], [0.0, 7.04, 12.7], [3.51, 5.46, 12.7], [7.03, 2.93, 12.62], [3.51, 9.61, 12.61], [1.47, 4.97, 14.13], [2.05, 7.45, 14.13], [4.98, 7.45, 14.13], [5.56, 4.97, 14.13], [0.0, 8.69, 14.42], [3.51, 3.73, 14.42], [0.0, 3.73, 14.42], [3.51, 8.69, 14.42], [5.56, 2.48, 14.71], [4.98, 0.0, 14.71], [2.05, 0.0, 14.71], [1.47, 2.48, 14.71], [5.27, 6.21, 16.18], [1.76, 6.21, 16.18], [5.27, 1.24, 16.18], [1.76, 1.24, 16.18], [0.0, 7.45, 16.18], [3.51, 4.97, 16.18], [3.51, 2.08, 16.18], [0.0, 0.41, 16.18], [3.51, 7.86, 16.18], [0.0, 4.56, 16.18], [4.98, 0.0, 17.65], [5.56, 2.48, 17.65], [1.47, 2.48, 17.65], [2.05, 0.0, 17.65], [3.51, 3.73, 17.94], [0.0, 8.69, 17.94], [3.51, 8.69, 17.94], [0.0, 3.73, 17.94], [2.05, 7.45, 18.23], [1.47, 4.97, 18.23], [5.56, 4.97, 18.23], [4.98, 7.45, 18.23], [1.76, 1.24, 19.69], [5.27, 1.24, 19.69], [1.76, 6.21, 19.69], [5.27, 6.21, 19.69], [3.51, 2.48, 19.69], [0.0, 0.0, 19.69], [0.0, 7.04, 19.69], [3.51, 5.38, 19.69], [0.0, 2.89, 19.69], [3.51, 9.53, 19.69], [1.47, 4.97, 21.16], [2.05, 7.45, 21.16], [4.98, 7.45, 21.16], [5.56, 4.97, 21.16], [0.0, 8.69, 21.45], [3.51, 3.73, 21.45], [0.0, 3.73, 21.45], [3.51, 8.69, 21.45], [5.56, 2.48, 21.74], [4.98, 0.0, 21.74], [2.05, 0.0, 21.74], [1.47, 2.48, 21.74], [5.22, 6.3, 23.17], [1.78, 6.3, 23.14], [5.3, 1.19, 23.16], [1.75, 1.19, 23.18], [7.01, 7.5, 23.24], [3.5, 5.01, 23.15], [3.52, 2.09, 23.17], [0.01, 0.45, 23.16], [3.51, 7.85, 23.22], [7.03, 4.61, 23.27], [5.01, 9.92, 24.63], [5.61, 2.49, 24.59], [1.47, 2.49, 24.68], [2.17, 0.03, 24.59], [3.53, 3.59, 24.74], [6.93, 8.59, 25.17], [3.56, 8.79, 25.2], [7.03, 3.66, 24.99], [1.97, 7.55, 25.35], [1.62, 4.94, 25.31], [5.39, 4.93, 25.29], [4.98, 7.47, 25.38], [1.85, 1.25, 26.56], [5.32, 1.31, 26.56], [1.66, 6.21, 26.61], [5.31, 6.03, 26.72], [3.65, 2.72, 26.61], [0.06, 0.16, 26.57], [6.96, 6.95, 26.81], [3.47, 5.94, 27.11], [6.88, 3.01, 26.74], [3.56, 9.78, 26.75], [1.27, 4.99, 28.22], [5.51, 4.81, 28.28], [3.34, 4.07, 28.25], [6.99, 3.41, 28.69], [5.6, 1.77, 28.76], [1.81, 2.51, 28.36], [6.49, 8.05, 43.18], [2.28, 4.05, 43.18], [4.39, 1.08, 42.96], [3.92, 8.93, 42.53], [4.87, 3.17, 42.53], [4.41, 6.05, 42.31], [6.12, 0.56, 42.0], [2.67, 1.6, 42.0], [2.58, 7.35, 42.13], [6.21, 4.74, 42.13], [0.87, 6.05, 41.69], [0.31, 3.16, 41.21], [1.45, 8.94, 41.21], [3.04, 4.12, 40.78], [5.75, 7.98, 40.78], [0.88, 1.08, 40.98], [4.79, 2.32, 40.12], [4.0, 9.78, 40.12], [5.59, 5.22, 40.04], [3.19, 6.87, 40.04], [2.09, 1.85, 39.32], [6.69, 0.3, 39.33], [1.26, 4.83, 39.14], [0.5, 7.27, 39.14], [6.59, 3.01, 38.48], [2.2, 9.08, 38.49], [4.39, 6.05, 38.46], [3.85, 3.95, 38.1], [4.94, 8.15, 38.1], [4.4, 1.07, 37.74], [6.15, 5.54, 37.3], [2.64, 6.54, 37.3], [2.64, 2.31, 37.3], [6.15, 9.78, 37.3], [0.87, 1.08, 36.85], [0.34, 8.14, 36.49], [1.43, 3.95, 36.5], [3.06, 9.09, 36.09], [5.72, 3.0, 36.1], [0.88, 6.04, 36.13], [4.79, 7.28, 35.46], [4.0, 4.8, 35.46], [5.61, 0.22, 35.28], [3.18, 1.91, 35.27], [2.12, 6.8, 34.57], [6.71, 5.19, 34.57], [1.26, 9.77, 34.42], [0.47, 2.31, 34.35], [6.48, 8.03, 33.64], [2.23, 4.09, 33.75], [4.38, 1.09, 33.76], [3.81, 8.91, 33.43], [4.96, 3.19, 33.29], [4.57, 6.1, 32.99], [5.92, 0.56, 32.38], [2.75, 1.6, 32.51], [2.67, 7.18, 32.58], [6.16, 4.77, 32.49], [0.76, 6.1, 32.21], [0.35, 3.16, 31.76], [1.45, 8.91, 31.98], [2.94, 4.17, 31.27], [6.05, 7.83, 30.92], [0.82, 1.03, 31.78], [4.84, 2.34, 30.5], [3.9, 9.59, 30.7], [5.44, 4.99, 30.53], [3.36, 6.95, 30.73], [1.88, 1.39, 30.0], [6.75, 0.47, 29.93], [1.08, 5.99, 29.7], [1.76, 8.67, 29.34]], "largest_force_eV_per_A": 0.064}, "notes_on_the_results": {"warnings": ["Lu₂Ti₂O₇'s bare levels, and so the dipole, are those of its partly filled plane, and may be far from a real surface's. So may the line-up, where the crystals hardly bond.", "The Fermi level has reached r²SCAN's own conduction band, whose carriers hold it back, so the barriers are less sure. The edges are read just behind the relaxed atoms.", "The joined cell has rearranged, moving an atom of Al in Mo₃Al₂C by 1.9 Å, and another search could end elsewhere.", "Alone, the slab of Mo₃Al₂C has rearranged, moving an atom of Al by 2.0 Å, much as in the joined cell. Its bare levels are that slab's, and the work is measured against it."]}, "run_times": ["structure search with the learned potential PET-MAD and D3 (204 atoms): 725 s on 16 vCPUs (AMD EPYC).", "r²SCAN+rVV10 potentials and edges of a bulk crystal in our DFT code (22 atoms): 30 s on 16 vCPUs (AMD EPYC).", "HSE06 band edges of a bulk crystal in our DFT code (22 atoms): 35 s on 60 vCPUs (AMD EPYC).", "r²SCAN+rVV10 relaxation of a slab in our DFT code, 8 runs (132 to 204 atoms): 615 to 5,432 s each on 16 vCPUs (AMD EPYC).", "r²SCAN+rVV10 single point of a slab in our DFT code, 3 runs (204 atoms): 1,845 to 3,419 s each on 60 vCPUs (AMD EPYC, Intel Xeon).", "r²SCAN+rVV10 single point of a slab in our DFT code (132 atoms): 894 s on 16 vCPUs (AMD EPYC).", "r²SCAN+rVV10 relaxation of a slab in our DFT code, 3 runs (72 atoms): 60 to 91 s each on 16 vCPUs (AMD EPYC, Intel Xeon).", "r²SCAN+rVV10 single point of a slab in our DFT code, 3 runs (72 atoms): 69 to 76 s each on 16 vCPUs (AMD EPYC)."]}